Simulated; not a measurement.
{"formula": "KGaGeO4", "space_group": "P31c", "property": "orbital make-up of the electronic states", "method": {"name": "r²SCAN, with Löwdin's projections of the states", "program": "our DFT code", "known_error": "In our tests on 61 crystals, our DFT code and VASP agreed within 0.05 eV on a centre and 1 point on a share nine times in ten, but another choice of orbitals often changes a share by 10 to 60% of itself, and typically moves a centre by 0.1 eV, or by 0.3 for an early metal's d and 0.7 for a metal's p."}, "notes": ["Our DFT code projects the states on free atoms' orbitals, made orthogonal by Löwdin's method, and our own script averages over energy, so counts and shares are approximate.", "A shell's centre is the mean energy of the middle 80% of its filled states, over all its element's atoms, and its marks are the means around their 10% and 90% points. Its count includes its share of the bonds, so a formally empty shell has one too.", "What a shell has below the lowest energy that is counted, as in the 2s bands of N, O and F, is left out, so its count can be short.", "Energies are from the valence-band top, and states are counted down to −12 eV, or −17 for K 3p, Ga 4s and Ge 4s. A shell may have gaps between its marks, so its centre is a mean and needn't be a level. Weight in a distant band can pull a mark far out, and the centre too.", "The shares of the highest filled and the lowest empty state are means over any states that are degenerate with them. Those within 0.3 eV can differ, since a flatter band nearby can outweigh that state.", "The remaining notes are on the crystal's structure and ground state.", "The gap in r²SCAN is typically 20 to 30% too narrow, by our tests."], "caution": "Some of these results are doubtful; see the notes after them.", "structure": {"cell": {"a": 5.271, "c": 9.188}, "sites": [["K", "2a", 0, 0, 0], ["Ga", "2b", "1/3", "2/3", 0.1914], ["Ge", "2b", "1/3", "2/3", 0.8048], ["O", "2b", "1/3", "2/3", 0.9934], ["O", "6c", 0.0111, 0.3571, 0.747]], "relaxed_in": "r²SCAN", "starting_structure": "a guess, made by putting other elements into another crystal's structure, and relaxing or resizing it with learned potentials"}, "values": {"filled_shells": {"K 3p": {"electrons_per_atom": 6.0, "centre_eV": -11.06, "lower_mark_eV": -11.1, "upper_mark_eV": -11.0}, "Ga 4s": {"electrons_per_atom": 0.5, "centre_eV": -5.71, "lower_mark_eV": -7.4, "upper_mark_eV": -3.0}, "Ga 4p": {"electrons_per_atom": 0.8, "centre_eV": -3.07, "lower_mark_eV": -5.5, "upper_mark_eV": -1.2}, "Ge 4s": {"electrons_per_atom": 0.5, "centre_eV": -6.69, "lower_mark_eV": -8.8, "upper_mark_eV": -4.5}, "Ge 4p": {"electrons_per_atom": 1.0, "centre_eV": -3.42, "lower_mark_eV": -5.1, "upper_mark_eV": -1.6}, "O 2p": {"electrons_per_atom": 5.0, "centre_eV": -1.71, "lower_mark_eV": -5.0, "upper_mark_eV": -0.3}}, "shares_within_0.3_eV_of_the_valence_band_top_percent": {"O 2p": 98, "the rest": 2}, "shares_within_0.3_eV_of_the_conduction_band_bottom_percent": {"Ga 4s": 12, "O 2p": 11, "Ge 4s": 10, "Ga 4p": 1, "the rest": 66}, "shares_of_the_highest_filled_state_percent": {"O 2p": 99, "the rest": 1}, "shares_of_the_lowest_empty_state_percent": {"Ga 4s": 12, "Ge 4s": 10, "O 2p": 8, "the rest": 69}}, "ground_state": {"method": "r²SCAN", "program": "our DFT code", "energy_above_hull_meV_per_atom": 0, "magnetic_order": "none"}, "notes_on_the_results": {"notes": ["The highest energy at which K 3p holds most of the states is −10.96 eV, and the next band begins 3.05 eV above that.", "The rest of the states lies in shells that aren't named, such as most elements' outer s, or in no orbital, as between the atoms. At the conduction-band bottom it is so large that the named shells are a poor description. Most metals' empty p shells aren't projected on, so their neighbours' counts and shares take in part of that weight."]}, "run_times": {"this_property": ["Our DFT code, r²SCAN single point with density of states (14 atoms, 108 k-points, 864-point k-mesh for the density of states): 30 s on 16 vCPUs (Intel Xeon)."]}}